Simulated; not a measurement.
{"formula": "LaH(CN2)", "space_group": "P2_1/m", "property": "Bader charges", "method": {"name": "r²SCAN, with Bader's analysis of the density", "program": "our DFT code", "known_error": "In our tests on over 100 crystals, our DFT code's and VASP's mean charges of an element differed by 0.01 e in the median, and by about 0.3 e at most, in perchlorates, where our DFT code's match a calculation with all the electrons."}, "notes": ["A Bader charge is not an oxidation state: in a salt it's usually smaller, and in an alloy it also counts how the atoms share the space.", "Our own script averages the atoms' charges, and gives any maximum of the density on a bond between two like atoms of a non-metal or metalloid to those atoms.", "The remaining notes are on the crystal's structure and ground state.", "The gap in r²SCAN is typically 20 to 30% too narrow, by our tests."], "values": {"mean_charges_e": {"La": 2.08, "C": 1.74, "N": -1.61, "H": -0.6}, "mean_basin_volumes_Å3": {"La": 19.0, "C": 6.3, "N": 16.0, "H": 8.2}}, "structure": {"cell": {"a": 5.429, "b": 3.861, "c": 6.459, "beta": 104.34}, "sites": [["La", "2e", 0.1809, 0.25, 0.3007], ["C", "2e", 0.3356, 0.25, 0.8054], ["N", "2e", 0.1614, 0.25, 0.8951], ["N", "2e", 0.5034, 0.25, 0.7077], ["H", "2e", 0.8692, 0.25, 0.4935]], "relaxed_in": "r²SCAN", "starting_structure": "a guess, made by putting other elements into another crystal's structure, and relaxing or resizing it with learned potentials"}, "ground_state": {"method": "r²SCAN", "program": "our DFT code", "energy_above_hull_meV_per_atom": 0, "magnetic_order": "none"}, "run_times": {"this_property": ["Our DFT code, r²SCAN single point with Bader charges (10 atoms, 280 k-points): 16 s on 4 vCPUs (AMD EPYC)."]}}